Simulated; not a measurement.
{"material": "Pm-3m CsHgF₃(110) on F-43m ZnS(110)", "family": "junctions of semiconductors and insulators", "design": {"substrate": "ZnS", "film": "CsHgF3", "fit": 1}, "method": "One abrupt interface between two stoichiometric slabs in vacuum, at 0 K, with the film strained to the substrate. Indices are on the axes of each space group's standard setting. Each crystal was relaxed beforehand in r²SCAN+rVV10 in VASP. The learned potential PET-MAD ranked its faces and endings, and with D3 chose the arrangement, and but for magnetic metals and some other magnets set the film's thinning and inner displacements and each slab's far face, which DFT holds as they are. r²SCAN+rVV10 in our DFT code (PAW, 480 eV, dipole correction) relaxed up to 6 Å on each side of the interface, and the same atoms of each slab alone, for up to three pairs of endings. The values are those of the pair with the highest work of separation less the cost of its two cuts, which is the potential's less what the bare slabs gain in DFT. Band edges are those of the unstrained bulk crystals in HSE06, plus any spin–orbit shift from r²SCAN in VASP, lined up by the atoms' potentials in each slab's middle, and followed to the interface along any field there.", "check_against_measurements": {"summary": "The valence offsets were compared with published measurements on 103 pairs, whatever face was measured, and the conduction offsets on 40, many of them derived from measured gaps. They were 0.91 and 0.93 eV off (root mean square). Half of the valence offsets were within 0.38 eV, but 19 missed by over 1 eV, and the worst by 3.9 eV. Sorted afterwards, those with a face that is said to be made neutral by a partly filled plane, or with a warning of a field, did no better than predicting no change, and those with a gap of over 6 eV were about 1.2 eV off. The work and the dipole are unchecked. About a fifth of the library was added after this comparison: most of its magnets, ordered alloys and semimetals, every crystal of over 24 atoms, and those with Pr, Nd or a noble gas.", "properties": {"valence offset": {"bar": "missed, with a mean error in a change of 0.92 eV, against a bar of 0.35 and 1.76 for predicting no change", "least_change_taken_as_resolved": "0.95 eV"}, "conduction offset": {"bar": "missed, with a mean error in a change of 0.70 eV, against a bar of 0.35 and 1.42 for predicting no change", "least_change_taken_as_resolved": "0.95 eV"}}}, "known_limit": "Our DFT code often warns that a k-mesh, which is shifted off Γ, lacks the crystal's symmetry. For 107 bulk crystals with that warning, the HSE06 gaps were within 0.1 eV of VASP's. Its effect on the slabs is untested.", "warnings": ["Nothing tests how far the two crystals would react in time, or whether this interface could be grown. Other faces, endings or oxygen contents can give very different values."], "caution": "Some of these results are doubtful; see the notes after them.", "substrate": {"formula": "ZnS", "space_group": "F-43m", "lattice_lengths_A": [5.37, 5.37, 5.37], "face": "(110)", "cells_in_the_ending": 1, "outer_planes_before_relaxing": "ZnS, ZnS at 1.9 Å", "on_the_relaxed_bare_face": "each element's outermost atom lies at a depth of 0.0 Å for S and 0.6 Å for Zn", "hse06_gap_eV": 3.4, "r2scan_rvv10_gap_without_spin_orbit_coupling_eV": 2.7, "spin_orbit_coupling_included": true, "bare_ionisation_energy_eV": 6.79, "bare_electron_affinity_eV": 3.39}, "film": {"formula": "CsHgF3", "space_group": "Pm-3m", "lattice_lengths_A": [4.573, 4.573, 4.573], "face": "(110)", "cells_in_the_ending": 1, "outer_planes_before_relaxing": "F, CsHgF at 1.6 Å (the cut goes through a plane of F₂, and leaves it partly filled, with F)", "on_the_relaxed_bare_face": "each element's outermost atom lies at a depth of 0.0 Å for F, 1.2 Å for Hg and 1.2 Å for Cs", "note": "The lattice lengths are the unstrained crystal's, and the bare levels the strained film's.", "hse06_gap_eV": 2.33, "r2scan_rvv10_gap_without_spin_orbit_coupling_eV": 1.19, "spin_orbit_coupling_included": true, "bare_ionisation_energy_eV": 7.47, "bare_electron_affinity_eV": 5.14}, "fit": "2 cells of CsHgF₃(110) on 3 of ZnS(110), with [1-10] along [1-1-2], in 61.2 Å² and 130 atoms; the film is strained by +1.7% and +1.7% in the plane and −1.8% along its normal", "values": {"valence_offset_eV": -1.42, "conduction_offset_eV": -2.49, "work_of_separation_J_per_m2": 0.93, "shortest_distance_across_A": 1.92, "interface_dipole_eV": -0.74, "alignment": "staggered (type II), with the lower conduction edge in CsHgF₃ and the higher valence edge in ZnS"}, "standard_errors": {"valence_offset_eV": 0.2, "conduction_offset_eV": 0.2, "interface_dipole_eV": 0.2}, "definitions": {"valence_offset_eV": "The film's valence edge less the substrate's.", "conduction_offset_eV": "The film's conduction edge less the substrate's.", "work_of_separation_J_per_m2": "The energy to part the interface into two relaxed slabs, with the film still strained.", "shortest_distance_across_A": "The shortest distance between an atom of the substrate and one of the film.", "interface_dipole_eV": "How far joining raises the film's levels against the substrate's, from where a common vacuum level puts them.", "standard_errors": "Rough allowances for tied endings, a field in a slab, charge in r²SCAN's bands or a semimetal's gap on the k-mesh. They aren't statistical, and leave out the method's own error."}, "search": ["the learned potential PET-MAD, with D3's dispersion, relaxed 32 placings, and has a work of separation of 0.96 J/m² for this one", "ZnS ends, before relaxing and in one cell of its face, in ZnS, ZnS at 1.9 Å", "CsHgF₃ ends, before relaxing and in one cell of its face, in F, CsHgF at 1.6 Å (the cut goes through a plane of F₂, and leaves it partly filled, with F)"], "other_endings": [], "bonding": "shortest distance across 1.92 Å (F–Zn, the film's atom first); contacts within 1.17 times their covalent radii and 0.7 Å of both atoms' shortest: F–Zn 4.9 per nm² at 1.92–2.03 Å, Hg–S 1.6 per nm² at 2.37 Å, Cs–S 1.6 per nm² at 3.22 Å", "structure": {"cell_A": [[3.798, 5.37, 0.0], [-7.595, 5.37, 0.0], [0.0, 0.0, 53.76]], "symbols": "Zn S Zn S Zn S Zn S Zn S Zn S Zn S Zn S Zn S Zn S Zn S Zn S Zn S Zn S Zn S Zn S Zn S Zn S Zn S Zn S Zn S Zn S Zn S Zn S Zn S Zn S Zn S Zn S Zn S Zn S F Cs Hg F F F Cs Hg F F F Cs Hg F F F Cs Hg F F F Cs Hg F F F Cs Hg F F F Cs Hg F F F Cs Hg F F F Cs Hg F F F Cs Hg F F F Cs Hg F F F Cs Hg F F F Cs Hg F F F Cs Hg F F", "substrate_atoms": 60, "positions_from_the_learned_potential_A": [[-1.9, 8.44, 7.31], [-3.8, 4.12, 6.74], [-3.8, 5.37, 8.68], [-1.9, 6.71, 8.79], [-1.9, 8.07, 10.69], [-3.8, 9.42, 10.64], [-3.8, 5.37, 12.56], [-1.9, 6.71, 12.56], [-1.9, 8.06, 14.46], [-3.8, 4.03, 14.46], [-3.8, 5.37, 16.36], [-1.9, 6.71, 16.36], [-1.9, 8.06, 18.26], [-3.8, 9.4, 18.26], [-3.79, 5.37, 20.18], [-1.9, 6.71, 20.12], [-1.91, 8.07, 22.03], [-3.82, 9.41, 21.98], [-3.78, 5.53, 23.84], [-1.92, 6.83, 23.9], [1.9, 3.07, 7.31], [-3.8, 9.49, 6.74], [-3.8, 10.74, 8.68], [-5.7, 6.71, 8.79], [1.9, 2.7, 10.69], [0.0, 4.05, 10.64], [-3.8, 10.74, 12.56], [-5.7, 6.71, 12.56], [1.9, 2.69, 14.46], [-3.8, 9.4, 14.46], [0.0, 0.0, 16.36], [-5.7, 6.71, 16.36], [-5.7, 8.06, 18.26], [0.0, 4.03, 18.26], [-0.0, 0.03, 20.14], [-5.69, 6.72, 20.16], [-5.68, 8.02, 22.13], [0.02, 4.0, 22.04], [-7.46, 5.42, 23.8], [-5.68, 6.8, 24.08], [-1.9, 3.07, 7.31], [-0.0, 4.12, 6.74], [0.0, 5.37, 8.68], [-1.9, 1.34, 8.79], [-1.9, 2.7, 10.69], [-3.8, 4.05, 10.64], [-0.0, 5.37, 12.56], [1.9, 6.71, 12.56], [-1.9, 2.69, 14.46], [-0.0, 4.03, 14.46], [-0.0, 5.37, 16.36], [1.9, 6.71, 16.36], [-1.9, 2.69, 18.26], [-3.8, 4.03, 18.26], [-0.0, 5.37, 20.17], [-1.91, 1.37, 20.19], [-1.91, 2.71, 22.12], [-3.8, 4.03, 22.06], [-0.16, 5.45, 23.81], [1.9, 6.64, 24.04], [0.99, 6.42, 47.02], [2.06, 3.92, 45.77], [-1.83, 2.44, 45.82], [0.26, 1.37, 45.72], [-0.87, 3.79, 44.47], [1.0, 6.44, 44.04], [0.05, 1.08, 42.62], [0.04, 5.09, 42.61], [1.89, 3.68, 42.62], [1.03, 6.49, 41.03], [-0.87, 3.8, 41.03], [1.98, 3.8, 39.45], [-1.82, 2.46, 39.45], [0.08, 1.12, 39.45], [-0.87, 3.8, 37.86], [1.03, 6.49, 37.86], [0.08, 1.12, 36.27], [0.08, 5.14, 36.27], [1.98, 3.8, 36.27], [1.03, 6.49, 34.68], [-0.87, 3.8, 34.68], [1.98, 3.8, 33.09], [-1.82, 2.46, 33.09], [0.08, 1.12, 33.09], [-0.87, 3.8, 31.51], [1.03, 6.49, 31.51], [0.0, 1.03, 29.97], [0.03, 5.05, 29.95], [1.9, 3.63, 29.97], [0.83, 6.16, 28.31], [-1.56, 3.47, 27.89], [1.97, 3.7, 26.98], [-1.71, 2.44, 26.09], [0.13, 1.15, 27.06], [-0.3, 4.37, 25.39], [-2.81, 9.11, 47.02], [-1.74, 6.6, 45.77], [-5.63, 5.12, 45.82], [-3.54, 4.05, 45.72], [-4.67, 6.48, 44.47], [-2.8, 9.13, 44.04], [-3.75, 3.76, 42.62], [-3.76, 7.77, 42.61], [-1.91, 6.36, 42.62], [-2.77, 9.17, 41.03], [-4.66, 6.49, 41.03], [-1.82, 6.49, 39.45], [-5.61, 5.14, 39.45], [-3.71, 3.8, 39.45], [-4.66, 6.49, 37.86], [-2.77, 9.17, 37.86], [-3.71, 3.8, 36.27], [-3.71, 7.83, 36.27], [-1.82, 6.49, 36.27], [-2.77, 9.17, 34.68], [-4.66, 6.49, 34.68], [-1.82, 6.49, 33.09], [-5.61, 5.14, 33.09], [-3.71, 3.8, 33.09], [-4.66, 6.49, 31.51], [-2.77, 9.17, 31.51], [-3.79, 3.72, 29.98], [-3.72, 7.79, 29.92], [-1.9, 6.36, 30.05], [-2.64, 9.07, 28.31], [-4.6, 6.32, 28.27], [-1.85, 6.38, 27.11], [-5.72, 5.22, 26.62], [-3.82, 4.52, 25.58], [-3.42, 9.52, 25.24]], "relaxed_positions_A": [[-1.9, 8.44, 7.31], [-3.8, 4.12, 6.74], [-3.8, 5.37, 8.68], [-1.9, 6.71, 8.79], [-1.9, 8.07, 10.69], [-3.8, 9.42, 10.64], [-3.8, 5.37, 12.56], [-1.9, 6.71, 12.56], [-1.9, 8.06, 14.46], [-3.8, 4.03, 14.46], [-3.8, 5.37, 16.36], [-1.9, 6.71, 16.36], [-1.9, 8.06, 18.26], [-3.8, 9.4, 18.26], [-3.79, 5.37, 20.16], [-1.89, 6.71, 20.13], [-1.91, 8.07, 22.02], [-3.82, 9.4, 21.98], [-3.76, 5.52, 23.84], [-1.92, 6.85, 23.91], [1.9, 3.07, 7.31], [-3.8, 9.49, 6.74], [-3.8, 10.74, 8.68], [-5.7, 6.71, 8.79], [1.9, 2.7, 10.69], [0.0, 4.05, 10.64], [-3.8, 10.74, 12.56], [-5.7, 6.71, 12.56], [1.9, 2.69, 14.46], [-3.8, 9.4, 14.46], [0.0, 0.0, 16.36], [-5.7, 6.71, 16.36], [-5.7, 8.06, 18.26], [0.0, 4.03, 18.26], [-0.01, 0.03, 20.13], [-5.69, 6.72, 20.18], [-5.67, 8.01, 22.13], [0.02, 3.99, 22.05], [-7.47, 5.41, 23.79], [-5.67, 6.78, 24.12], [-1.9, 3.07, 7.31], [-0.0, 4.12, 6.74], [0.0, 5.37, 8.68], [-1.9, 1.34, 8.79], [-1.9, 2.7, 10.69], [-3.8, 4.05, 10.64], [0.0, 5.37, 12.56], [1.9, 6.71, 12.56], [-1.9, 2.69, 14.46], [0.0, 4.03, 14.46], [0.0, 5.37, 16.36], [1.9, 6.71, 16.36], [-1.9, 2.69, 18.26], [-3.8, 4.03, 18.26], [0.0, 5.36, 20.16], [-1.91, 1.36, 20.19], [-1.9, 2.71, 22.1], [-3.79, 4.03, 22.07], [-0.17, 5.45, 23.81], [1.9, 6.65, 24.04], [0.97, 6.4, 46.96], [2.04, 3.9, 45.72], [-1.85, 2.42, 45.76], [0.24, 1.35, 45.66], [-0.89, 3.77, 44.41], [0.98, 6.42, 43.99], [0.03, 1.06, 42.57], [0.02, 5.07, 42.56], [1.87, 3.66, 42.57], [1.01, 6.47, 40.98], [-0.89, 3.78, 40.98], [1.96, 3.78, 39.39], [-1.84, 2.44, 39.39], [0.06, 1.1, 39.39], [-0.89, 3.78, 37.81], [1.01, 6.47, 37.81], [0.06, 1.1, 36.22], [0.06, 5.12, 36.22], [1.96, 3.78, 36.22], [1.01, 6.47, 34.63], [-0.89, 3.78, 34.63], [1.96, 3.78, 33.04], [-1.84, 2.44, 33.04], [0.06, 1.1, 33.04], [-0.89, 3.78, 31.45], [1.01, 6.47, 31.45], [-0.01, 1.02, 29.92], [-0.0, 5.01, 29.91], [1.9, 3.63, 29.99], [0.83, 6.18, 28.35], [-1.51, 3.51, 27.89], [1.96, 3.73, 26.98], [-1.67, 2.49, 26.06], [0.13, 1.18, 27.08], [-0.3, 4.42, 25.42], [-2.83, 9.09, 46.96], [-1.76, 6.58, 45.72], [-5.65, 5.1, 45.76], [-3.56, 4.03, 45.66], [-4.69, 6.46, 44.41], [-2.82, 9.11, 43.99], [-3.77, 3.74, 42.57], [-3.78, 7.75, 42.56], [-1.93, 6.34, 42.57], [-2.79, 9.15, 40.98], [-4.68, 6.47, 40.98], [-1.84, 6.47, 39.39], [-5.63, 5.12, 39.39], [-3.73, 3.78, 39.39], [-4.68, 6.47, 37.81], [-2.79, 9.15, 37.81], [-3.73, 3.78, 36.22], [-3.73, 7.81, 36.22], [-1.84, 6.47, 36.22], [-2.79, 9.15, 34.63], [-4.68, 6.47, 34.63], [-1.84, 6.47, 33.04], [-5.63, 5.12, 33.04], [-3.73, 3.78, 33.04], [-4.68, 6.47, 31.45], [-2.79, 9.15, 31.45], [-3.79, 3.72, 29.91], [-3.74, 7.8, 29.87], [-1.92, 6.37, 30.06], [-2.66, 9.12, 28.31], [-4.61, 6.34, 28.29], [-1.84, 6.42, 27.1], [-5.73, 5.27, 26.57], [-3.79, 4.53, 25.62], [-3.45, 9.53, 25.26]], "largest_force_eV_per_A": 0.033}, "notes_on_the_results": {"warnings": ["CsHgF₃'s bare levels, and so the dipole, are those of its partly filled plane, and may be far from a real surface's. So may the line-up, where the crystals hardly bond.", "In r²SCAN's narrower gaps the two crystals' bands overlap, so charge that passes between them may make the offsets too small.", "The joined cell has rearranged, moving an atom of F in CsHgF₃ by 2.5 Å, and another search could end elsewhere."]}, "run_times": ["structure search with the learned potential PET-MAD and D3 (130 atoms): 348 s on 16 vCPUs (AMD EPYC).", "r²SCAN+rVV10 potentials and edges of a bulk crystal in our DFT code, 2 runs (2 to 5 atoms): 4 to 5 s each on 16 vCPUs (AMD EPYC).", "HSE06 band edges of a bulk crystal in our DFT code, 2 runs (2 to 5 atoms): 5 to 9 s each on 16 vCPUs (AMD EPYC, Intel Xeon).", "r²SCAN+rVV10 relaxation of a slab in our DFT code, 3 runs (60 to 130 atoms): 26 to 444 s each on 16 vCPUs (AMD EPYC, Intel Xeon).", "r²SCAN+rVV10 single point of a slab in our DFT code, 3 runs (60 to 130 atoms): 20 to 163 s each on 16 vCPUs (AMD EPYC, Intel Xeon)."]}